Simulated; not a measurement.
{"series": "Ni at the grain boundaries of Ag (fcc)", "what_changes": "the boundary", "about": "These values are gathered from the members' own records, and the series may have further members that aren't given here. A pair of members is compared in the methods that have both. The methods disagree on it if two put it in opposite orders, each by more than any stated margin, and it's otherwise too close to tell if one is within that margin. Signs are counted likewise. A percentage is null where the mean size is within the margin. Agreement between methods doesn't show that they're right.", "quantities": [{"quantity": "segregation energy, in eV: the guest's lowest form at the boundary less its lowest in the bulk, so negative where it's bound", "methods_and_checks": ["r²SCAN relaxations, from a learned potential's search, with the other methods as single points on those structures, scaled to their own lattices. They're at 0 K, with one guest in a small periodic cell. In our tests on 14 cases in metals, twice the area moved the lowest segregation energy by 0.04 eV on average (6% of the mean size, and at most 0.20 eV), and the change in the work of separation by 0.05 eV on average (5% of the mean size, and at most 0.39 eV). Harder searches on other potentials found a form over 0.05 eV lower, in the bulk or at the boundary, in none of 40 random cases, and on the faces in 1 of 40. This sort missed its lab check, of segregation energies in metals. Differences between guests' enthalpies in one metal were off by 0.43 eV, or 139% of their measured size. The median of three of our higher-energy boundaries stood for a polycrystal. Ours is the lowest site's energy at 0 K, while a measurement is made hot, and averages over many sites."], "members": [{"member": "Σ9 (221)[1-10] symmetric tilt boundary", "r²SCAN": -0.05, "PBEsol": -0.05, "RPBE": -0.04}, {"member": "Σ5 (310)[001] symmetric tilt boundary", "r²SCAN": -0.31, "PBEsol": -0.28, "RPBE": -0.26}, {"member": "Σ5 (210)[001] symmetric tilt boundary", "r²SCAN": -0.29, "PBEsol": -0.29, "RPBE": -0.26}], "agreement": {"margin": 0.05, "all methods": {"on_each_member's_sign": {"agree": 2, "disagree": 0, "too_close_to_tell": 1}, "on_each_pair's_order": {"agree": 2, "disagree": 0, "too_close_to_tell": 1}}, "PBEsol against r²SCAN": {"on_each_member's_sign": {"agree": 2, "disagree": 0, "too_close_to_tell": 1}, "on_each_pair's_order": {"agree": 2, "disagree": 0, "too_close_to_tell": 1}, "mean_difference": 0.01, "mean_absolute_difference_as_percent_of_the_mean_size": 4.6, "mean_absolute_difference_in_changes_between_members_as_percent_of_their_mean_size": 11.5}, "RPBE against r²SCAN": {"on_each_member's_sign": {"agree": 2, "disagree": 0, "too_close_to_tell": 1}, "on_each_pair's_order": {"agree": 2, "disagree": 0, "too_close_to_tell": 1}, "mean_difference": 0.03, "mean_absolute_difference_as_percent_of_the_mean_size": 13.8, "mean_absolute_difference_in_changes_between_members_as_percent_of_their_mean_size": 15.4}}}, {"quantity": "change in the ideal work of separation, in eV for each guest, when the boundary is parted into two free faces, with the guest in its lowest form on or just under either face", "methods_and_checks": ["r²SCAN relaxations, from a learned potential's search, with the other methods as single points on those structures, scaled to their own lattices. They're at 0 K, with one guest in a small periodic cell. In our tests on 14 cases in metals, twice the area moved the lowest segregation energy by 0.04 eV on average (6% of the mean size, and at most 0.20 eV), and the change in the work of separation by 0.05 eV on average (5% of the mean size, and at most 0.39 eV). Harder searches on other potentials found a form over 0.05 eV lower, in the bulk or at the boundary, in none of 40 random cases, and on the faces in 1 of 40. This sort passed its lab check, of the sign of a guest's effect on cohesion in metals. Most of those measurements are loose, and the size of the change is unchecked."], "members": [{"member": "Σ9 (221)[1-10] symmetric tilt boundary", "r²SCAN": 0.07, "PBEsol": 0.07, "RPBE": 0.05}, {"member": "Σ5 (310)[001] symmetric tilt boundary", "r²SCAN": 0.25, "PBEsol": 0.25, "RPBE": 0.21}, {"member": "Σ5 (210)[001] symmetric tilt boundary", "r²SCAN": 0.2, "PBEsol": 0.22, "RPBE": 0.18}], "agreement": {"margin": 0.05, "all methods": {"on_each_member's_sign": {"agree": 2, "disagree": 0, "too_close_to_tell": 1}, "on_each_pair's_order": {"agree": 2, "disagree": 0, "too_close_to_tell": 1}}, "PBEsol against r²SCAN": {"on_each_member's_sign": {"agree": 3, "disagree": 0}, "on_each_pair's_order": {"agree": 2, "disagree": 0, "too_close_to_tell": 1}, "mean_difference": 0.00667, "mean_absolute_difference_as_percent_of_the_mean_size": 3.8, "mean_absolute_difference_in_changes_between_members_as_percent_of_their_mean_size": 11.1}, "RPBE against r²SCAN": {"on_each_member's_sign": {"agree": 2, "disagree": 0, "too_close_to_tell": 1}, "on_each_pair's_order": {"agree": 2, "disagree": 0, "too_close_to_tell": 1}, "mean_difference": -0.0267, "mean_absolute_difference_as_percent_of_the_mean_size": 15.4, "mean_absolute_difference_in_changes_between_members_as_percent_of_their_mean_size": 11.1}}}]}